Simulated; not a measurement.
{"formula": "RaGa2Br8", "space_group": "C2/m", "property": "Bader charges", "method": {"name": "r²SCAN+rVV10, with Bader's analysis of the density", "program": "our DFT code", "known_error": "In our tests on over 100 crystals, our DFT code's and VASP's mean charges of an element differed by 0.01 e in the median, and by about 0.3 e at most, in perchlorates, where our DFT code's match a calculation with all the electrons."}, "notes": ["A Bader charge is not an oxidation state: in a salt it's usually smaller, and in an alloy it also counts how the atoms share the space.", "Our own script averages the atoms' charges, and gives any maximum of the density on a bond between two like atoms of a non-metal or metalloid to those atoms.", "The values leave out spin–orbit coupling.", "The remaining notes are on the crystal's structure and ground state.", "Nearly all the compounds of Ra from which the hull is built are copies of like elements' compounds, so a missing competing phase is likelier than usual.", "The gap of a halide in r²SCAN+rVV10 is typically 25 to 35% too narrow, by our tests."], "caution": "The crystal's structure or ground state is in some doubt; see the notes after the results.", "values": {"mean_charges_e": {"Ra": 1.65, "Ga": 1.41, "Br": -0.56}, "mean_basin_volumes_Å3": {"Ra": 33.7, "Ga": 12.4, "Br": 38.9}}, "structure": {"cell": {"a": 13.42, "b": 7.266, "c": 8.239, "beta": 109.62}, "sites": [["Ra", "2a", 0, 0, 0], ["Ga", "4i", 0.2019, 0, 0.6895], ["Br", "4i", 0.1804, 0, 0.3953], ["Br", "4i", 0.3852, 0, 0.8267], ["Br", "8j", 0.122, 0.2538, 0.7684]], "relaxed_in": "r²SCAN+rVV10", "starting_structure": "a guess, made by putting other elements into another crystal's structure, with its cell estimated from like compounds, by learned potentials and a fit to DFT's volumes"}, "ground_state": {"method": "r²SCAN+rVV10", "program": "our DFT code", "energy_above_hull_meV_per_atom": 0, "magnetic_order": "none"}, "notes_on_the_results": {"notes": ["The basins leave out 2% of the cell, where the density is under 0.001 electrons per bohr³.", "The remaining notes are on the crystal's structure and ground state.", "The crystal's relaxation moved far from the starting structure."]}, "run_times": {"this_property": ["Our DFT code, r²SCAN+rVV10 single point with Bader charges (11 atoms, 100 k-points): 16 s on 16 vCPUs (Intel Xeon)."]}}